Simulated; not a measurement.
{"formula": "BaCdScF7", "space_group": "Cmcm", "property": "Bader charges", "method": {"name": "r²SCAN, with Bader's analysis of the density", "program": "our DFT code", "known_error": "In our tests on over 100 crystals, our DFT code's and VASP's mean charges of an element differed by 0.01 e in the median, and by about 0.3 e at most, in perchlorates, where our DFT code's match a calculation with all the electrons."}, "notes": ["A Bader charge is not an oxidation state: in a salt it's usually smaller, and in an alloy it also counts how the atoms share the space.", "Our own script averages the atoms' charges, and gives any maximum of the density on a bond between two like atoms of a non-metal or metalloid to those atoms.", "The remaining notes are on the crystal's structure and ground state.", "The gap of a halide in r²SCAN is typically 25 to 35% too narrow, by our tests."], "structure": {"cell": {"a": 5.432, "b": 13.318, "c": 7.601}, "sites": [["Ba", "4c", 0, 0.2963, 0.25], ["Cd", "4a", 0, 0, 0], ["Sc", "4c", 0, 0.6087, 0.25], ["F", "4c", 0, 0.7602, 0.25], ["F", "8g", 0.2397, 0.481, 0.25], ["F", "16h", 0.2499, 0.3643, 0.553]], "relaxed_in": "r²SCAN", "starting_structure": "a guess, made by putting other elements into another crystal's structure, and relaxing or resizing it with learned potentials"}, "values": {"mean_charges_e": {"Ba": 1.76, "Cd": 1.54, "Sc": 2.23, "F": -0.79}, "mean_basin_volumes_Å3": {"Ba": 22.8, "Cd": 13.6, "Sc": 8.0, "F": 13.3}}, "ground_state": {"method": "r²SCAN", "program": "our DFT code", "energy_above_hull_meV_per_atom": 3, "magnetic_order": "none"}, "run_times": {"this_property": ["Our DFT code, r²SCAN single point with Bader charges (20 atoms, 160 k-points): 55 s on 4 vCPUs (Intel Xeon)."]}}